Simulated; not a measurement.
{"property": "the binding of an adsorbed atom to a step, and its effect on the step's energy", "crystal": "RuAl, in the B2 structure", "terrace": "(110)", "step": "the step along [1-11]", "guest": "H", "series": ["Adsorbed atoms at the step along [1-11] on RuAl(110), by the guest", "H adsorbed at steps, by the surface and its step"], "method": "Plane-wave PAW DFT in VASP 6.6.1, in r²SCAN+rVV10, PBEsol and RPBE, with the datasets H, Al and Ru (made for PBE), a cutoff of 400 eV and 0.3 eV of first-order Methfessel–Paxton smearing, from which the energies are extrapolated to none. In rVV10, b is 11.95. PBEsol relaxed the atoms, keeping their symmetry, until no force passed 0.020 eV/Å, with rough real-space projectors and 8 k-points in the whole zone. Each method's energy is a single point on that structure, stretched to the method's own bulk lattice, on 16 k-points in PBEsol and as dense a mesh in the others. The runs have no spin. There is no spin–orbit, zero-point or thermal term. No reconstruction was tried, though some real faces and edges have one. The slab is a (5 4 -1) vicinal face of 92 atoms, about 5 layers thick with its lowest 44 atoms held, whose terraces are 10.9 Å wide. It has one guest in each 10.3 Å along the steps. All sites share that cell and k-mesh, and the single points have a dipole correction.", "definitions": "The guest was relaxed from 7 hollow, bridge and top sites in the terrace's middle, and from 20 at the step: the hollows beside its edge or its foot, which is the lower terrace's first bare row, and the edge's bridges and tops, with the bridges between edge and foot. Of those starts, 3 were stopped after at most 15 steps, while still moving and over 0.5 eV above the lowest at the same place. Starts that ended alike are listed once, and one that slid to a repeat of a terrace's site nearer to a step is left out, though it can lie lower. Up to three sites at each place, within 0.15 eV of its lowest, then had each method's single point. No vibrations were calculated, so some sites may be saddles. Sites under the surface, at kinks or in place of a host's atom weren't tried, and may lie lower. The binding is the lowest energy in the terrace's middle less the lowest at the step, so a positive one means that the guest gathers at steps. The ratio of occupancies is the Boltzmann factor of that alone, for dilute guests in equilibrium. The change in the step's energy is for moving one guest from the terraces to each 10.3 Å of step. Distances are PBEsol's, with the edge and the terrace's plane taken at the unrelaxed sites, and neighbours' coordinates are along the step, across it towards the lower terrace, and up from the terrace. A change in the work function is from the clean slab's, is converged only to about 0.04 eV, and is left out where a run's density hadn't settled enough for that.", "known_errors": "This method missed our check against 30 observations of whether a guest gathers at steps, which asked it to beat always guessing steps. The sign of r²SCAN+rVV10's binding was right in 27 of the 29 that it was run on, and PBEsol's and RPBE's in 28 of 30, exactly as many as by that guess. Every wrong sign was that of a binding within about 0.06 eV of zero, and r²SCAN+rVV10's for Fe in Pt compared unlike magnetic states. The test is weak: only two of the observed guests stay on terraces, several were seen as rows and not as single atoms, and it doesn't test the binding's size. Those counts are for our usual k-mesh. On a denser one, r²SCAN+rVV10's binding of S on Cu(100) goes from just under zero to 0.02 eV, which makes that sign wrong too. The cell's size is the largest numerical error that we found. In PBEsol tests of guests on Cu, Mo and Ru, terraces about 1.5 times as wide moved the binding by 0.01 to 0.12 eV, which is 5 to 40% of those over 0.1 eV. From five to seven layers, that of Cu in Mo ranged from 0.30 to 0.35 eV. From five to eight, that of In in Cu fell from 0.13 to 0.09 eV, though on a denser k-mesh only from 0.11 to 0.10. Denser meshes moved four guests' bindings by at most 0.02 eV (17%), but that of S on a thinner slab of Cu(100) from 0.03 to 0.06 eV. For 40 guests on Cu and Ag that we chose for their sensitivity to the mesh, one 1.4 times as dense each way as our usual one moved the bindings by a median of 0.03 eV and by at most 0.05 eV, and those over 0.1 eV by 4 to 30%. On Al, a mesh 1.7 times as dense each way as our usual one moved them by up to 0.05 eV, which took that of Ag from 0.25 to 0.20 eV (20%). Relaxing in each method moved those of In and O on Cu, which have no spin, by under 0.01 eV (5%). In r²SCAN+rVV10 it lowered that of Mo in Cu, whose moment differs between methods, by 0.03 eV (19%). Randomly moved starts found no lower site in four cases.", "binding_to_the_step_eV": {"r²SCAN+rVV10": -0.06, "PBEsol": -0.04, "RPBE": -0.04}, "agreement": "Its sign is too close to tell in at least one method, which is within 0.05 eV of zero.", "lowest_at_the_step": {"r²SCAN+rVV10": "site 6, or site 5, within 0.05 eV", "PBEsol": "site 5, or site 6, within 0.05 eV", "RPBE": "site 6, or site 5, within 0.05 eV"}, "check_of_the_k_mesh": "On the relaxations' mesh, which is about 1.5 times as coarse each way, PBEsol's binding changes by +0 meV (1%), and its energies relative to the terrace by up to 2 meV. The values' own mesh usually errs by much less.", "log10_of_the_ratio_of_the_best_step_site's_occupancy_to_the_best_terrace_site's": {"25 °C": {"r²SCAN+rVV10": -1.0, "PBEsol": -0.7, "RPBE": -0.7}, "200 °C": {"r²SCAN+rVV10": -0.6, "PBEsol": -0.4, "RPBE": -0.4}, "400 °C": {"r²SCAN+rVV10": -0.4, "PBEsol": -0.3, "RPBE": -0.3}}, "change_in_the_step's_energy_at_this_coverage_meV_per_ang": {"r²SCAN+rVV10": 6, "PBEsol": 4, "RPBE": 4}, "clean_step_energy_from_thicker_slabs_meV_per_ang": {"r²SCAN+rVV10": 169, "PBEsol": 159, "RPBE": 139}, "sites": [{"site": 1, "place": "on the terrace", "nearest_atoms": "2 Ru of the terrace at 1.79 to 1.81 Å", "above_the_terrace's_plane_ang": 0.95, "energy_relative_to_the_lowest_on_the_terrace_eV": {"r²SCAN+rVV10": 0.0, "PBEsol": 0.0, "RPBE": 0.0}, "neighbours_from_the_guest_ang": ["Ru 1.15 -1.02 -0.93", "Ru -0.63 1.42 -0.93", "Al -1.47 -1.04 -0.96", "Al 1.97 1.44 -0.98", "Al 0.23 0.20 -3.03"]}, {"site": 2, "place": "on the terrace", "nearest_atoms": "2 Ru of the terrace at 1.80 Å", "above_the_terrace's_plane_ang": 0.95, "energy_relative_to_the_lowest_on_the_terrace_eV": {"r²SCAN+rVV10": 0.01, "PBEsol": 0.01, "RPBE": 0.01}}, {"site": 3, "place": "on the terrace", "nearest_atoms": "1 Ru of the terrace at 1.68 Å", "above_the_terrace's_plane_ang": 1.25, "energy_above_this_place's_lowest_in_the_relaxations_eV": {"PBEsol": 0.36}}, {"site": 4, "place": "on the terrace", "nearest_atoms": "1 Ru of the terrace at 1.63 Å", "above_the_terrace's_plane_ang": 1.58, "energy_above_this_place's_lowest_in_the_relaxations_eV": {"PBEsol": 0.47}}, {"site": 5, "place": "at the step", "nearest_atoms": "1 Ru of the foot at 1.77 Å and 1 Ru of the terrace at 1.84 Å", "beyond_the_edge_ang": 2.32, "above_the_edge_ang": -1.0, "energy_relative_to_the_lowest_on_the_terrace_eV": {"r²SCAN+rVV10": 0.06, "PBEsol": 0.04, "RPBE": 0.05}, "neighbours_from_the_guest_ang": ["Ru 1.04 -1.08 -0.94", "Ru -0.60 1.35 -1.09", "Al -1.54 -1.10 -1.11", "Al 1.99 1.32 -1.13", "Ru -0.47 -2.49 0.89", "Al 0.25 0.10 -3.18"]}, {"site": 6, "place": "at the step", "nearest_atoms": "1 Ru of the foot at 1.77 Å and 1 Ru of the terrace at 1.83 Å", "beyond_the_edge_ang": 2.57, "above_the_edge_ang": -1.01, "energy_relative_to_the_lowest_on_the_terrace_eV": {"r²SCAN+rVV10": 0.06, "PBEsol": 0.04, "RPBE": 0.04}}, {"site": 7, "place": "at the step", "nearest_atoms": "1 Ru of the foot at 1.77 Å and 1 Ru of the edge at 1.85 Å", "beyond_the_edge_ang": 1.36, "above_the_edge_ang": -0.26, "energy_relative_to_the_lowest_on_the_terrace_eV": {"r²SCAN+rVV10": 0.18, "PBEsol": 0.14, "RPBE": 0.13}}, {"site": 8, "place": "at the step", "nearest_atoms": "1 Ru of the edge at 1.80 Å and 1 Ru of the terrace at 1.82 Å", "beyond_the_edge_ang": -1.01, "above_the_edge_ang": 0.99, "energy_above_this_place's_lowest_in_the_relaxations_eV": {"PBEsol": 0.12}}, {"site": 9, "place": "at the step", "nearest_atoms": "1 Ru of the terrace at 1.80 Å and 1 Ru of the edge at 1.81 Å", "beyond_the_edge_ang": -1.46, "above_the_edge_ang": 1.0, "energy_above_this_place's_lowest_in_the_relaxations_eV": {"PBEsol": 0.12}}, {"site": 10, "place": "at the step", "nearest_atoms": "1 Ru of the edge at 1.70 Å", "beyond_the_edge_ang": 0.48, "above_the_edge_ang": 1.02, "energy_above_this_place's_lowest_in_the_relaxations_eV": {"PBEsol": 0.15}}, {"site": 11, "place": "at the step", "nearest_atoms": "1 Ru of the edge at 1.71 Å", "beyond_the_edge_ang": 0.48, "above_the_edge_ang": 1.04, "energy_above_this_place's_lowest_in_the_relaxations_eV": {"PBEsol": 0.21}}], "clean_slab_in_PBEsol": {"work_function_eV": 4.74}, "bulk_lattices_ang": {"r²SCAN+rVV10": {"a": 2.981}, "PBEsol": {"a": 2.978}, "RPBE": {"a": 3.02}}, "doubts": ["Some of these results are doubtful; see the notes after them."], "notes_on_the_results": {"doubts": ["In r²SCAN+rVV10, spin lowered most clean stepped slabs of this surface. It wasn't tried here, so that method's values may not be of its lowest state."]}, "run_times": ["r²SCAN+rVV10 fit of a bulk lattice, in VASP (2 atoms): 163 s on 16 vCPUs (AMD EPYC).", "PBEsol fit of a bulk lattice, in VASP (2 atoms): 38 s on 16 vCPUs (AMD EPYC).", "RPBE fit of a bulk lattice, in VASP (2 atoms): 39 s on 16 vCPUs (Intel Xeon).", "PBEsol relaxation of a slab, in VASP, 25 runs (46 to 93 atoms): 295 to 2,300 s each on 32 vCPUs (AMD EPYC, Intel Xeon).", "PBEsol relaxation of a slab, in VASP, which ended unfinished, 21 runs (93 atoms): 700 to 3,561 s each on 32 vCPUs (AMD EPYC, Intel Xeon).", "PBEsol single point of a slab, in VASP, 7 runs (92 to 93 atoms): 465 to 1,526 s each on 32 vCPUs (AMD EPYC, Intel Xeon).", "r²SCAN+rVV10 single point of a slab, in VASP, 5 runs (93 atoms): 727 to 2,203 s each on 32 vCPUs (AMD EPYC, Intel Xeon).", "RPBE single point of a slab, in VASP, 5 runs (93 atoms): 550 to 895 s each on 32 vCPUs (AMD EPYC, Intel Xeon)."]}